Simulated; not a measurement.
{"property": "local vibrational modes of a defect", "host": "α-quartz SiO₂", "formula": "SiO2", "defect": "C on a site of O paired with Mg on a site of Si", "symbol": "C_O–Mg_Si", "charge": "+1", "space_group_of_the_host": "P3_221", "series": ["Local modes of C on a site of O paired with another defect, in α-quartz SiO₂", "Local modes of C_O–Mg_Si in α-quartz SiO₂, by charge", "Local modes of C_O–Mg_Si(+1) across hosts"], "method": "Every value is calculated by DFT, and not measured, in the plane-wave PAW program VASP 6.6.1, and is in the meta-GGA r²SCAN unless it's under another method's name. The cell has 144 sites, on the lattice of r²SCAN in our DFT code, with one mean-value k-point, a cutoff of 500 eV and the PAW files C_GW_new, Mg, O_GW_new and Si. Its charge has a uniform background, and its forces no correction for that. Each run began with a rough one in PBEsol, from neutral atoms, whose mismatch in charge can set off a BRMIX warning there. The form and spin that it starts from were the lowest at this charge in HSE06, in a search of many sites, shapes and spins in our DFT code, on an earlier build, in which this charge is stable for some Fermi levels. That leaves out states whose carrier spreads into the host's bands. Such a search misses a lower form in about 4% of cases. r²SCAN relaxed that start, and moved the light atom (C#1) by ±0.02 Å along three axes. The other force constants began as the perfect supercell's in r²SCAN, with guessed springs for new bonds. Those that a local mode needs were then calculated, by further moves along it, until at least 95% of it lay along calculated moves. That analysis is by our own code. To compare methods, r²SCAN, the screened hybrid HSE06 and the GGAs PBEsol and RPBE were each set to relax the defect in a cell of 72 sites with one k-point, and to move it there along the highest of those modes, up to three (only the highest of a degenerate set), allowing for a small change in their shape. All keep that one lattice. Each method's own would change its values. There is no dispersion term, spin–orbit coupling, temperature or zero-point expansion of the lattice.", "lab_check": "For modes of heavier atoms, r²SCAN passed a check against 45 measured lines in semiconductors, with none in an oxide. It found no mode for one. Its harmonic values of the rest were 2.0% off on average and 9% at worst, and its changes between defects in one host were 8% off, with the right sign in 269 of the 270 that were over 3%. HSE06 was about 2% off, and PBEsol and RPBE 3 to 4% too low. Over both H and heavier atoms, 45 isotope shifts were 4.6% off. Most of the measured lines were read in abstracts, reviews and tables, and no mode in a gap of the host's bands was among them.", "known_error": "Most defects' modes in such crystals differ by under 3% between this cell and a smaller one. But among those for which the smaller was given up, as here, they differed by up to 15%, and no cell larger than this one was tried. Harder PAW files at 950 eV changed 115 defects' modes by 0.5% on average and 7% at most. Moving every atom changed three defects' by at most 0.2%. A mode near a band's edge can count as local in one cell and not in another, and one can be missed if it's weakly localised, above all in a gap, or if it lies mostly on a displaced neighbour. Under 1,000 cm⁻¹ HSE06's values, which come from its forces, are now and then rough. ", "definitions": "A local mode here lies outside the perfect crystal's phonon bands (over 1% above their top, or in a gap and 2.5% clear of them), and has at least 30% of its kinetic energy on the light atoms and their neighbours. The defect's other atoms may have modes of their own, which are given apart, and only where they were calculated and lie over 2% above the bands. The point group is that of the atoms within about 3 Å of the defect, to 0.05 Å. Modes that it makes degenerate are given as one, at their mean, since the cell's shape and its k-points can split them, and can lower the point group too. Wavenumbers are harmonic unless they're called anharmonic, and are for each element's commonest isotope. Whether a mode shows in infrared absorption or Raman scattering isn't calculated. A light atom's force constants and own wavenumbers are with every other atom held, along its three principal axes, and aren't lines of a spectrum. Its quartiles are those of the wavenumbers among which its kinetic energy along that axis is shared once all atoms move. Inside the host's bands these are rough, since they rest mostly on the perfect crystal's force constants, and are no sharp lines. A small v is a vacancy.", "notes": ["A smaller cell, of 72 sites, was tried first and given up. A light atom's bond came out 1.1% off the search's."], "structure_in_r²SCAN": {"shape": "One C lies 0.91 Å from a 2-fold site of O, with 2 O at 1.35 to 1.46 Å and 1 Si at 1.99 Å. One Mg lies between the sites, with 4 O at 1.83 to 2.09 Å. A 4-fold site of Si is empty, 1.17 Å from the C and 2.09 Å from the Mg. Those two atoms are 2.92 Å apart.", "point_group": "C1", "atoms_Å": {"C#1": "0.000 0.000 0.000", "O#2": "0.305 0.347 -1.269", "O#3": "-1.248 0.622 0.445", "Si#4": "0.472 -1.731 0.863", "O#5": "-0.694 -2.145 1.927"}, "largest_force_left_eV/Å": 0.008}, "electrons_in_r²SCAN": {"net_spin_μB": 1, "moments_in_the_atoms'_spheres_μB": {"C#1": 0.48, "O#2": 0.09}, "least_gap_within_one_spin_at_the_k_point_eV": 3.81, "energies_of_other_net_spins_above_it_unrelaxed_with_72_sites_and_one_k_point_eV": {"3 μB": 6.42}}, "top_of_the_host's_phonon_bands_in_r²SCAN": "1226 cm⁻¹, from the force constants of a perfect cell of 144 sites. Those lack the long-range field of the longest longitudinal optical waves, which may lie higher, or in a gap. Without that field a gap among the optical bands can also close, and a mode in it then isn't listed.", "local_modes": [{"r²SCAN_wavenumber_cm⁻¹": 1268, "degeneracy": 1, "lies": "3% above the host's phonon bands, but so near them that the longest longitudinal optical waves, which the cell lacks, may reach it", "motion": "It mainly stretches O#2–C#1.", "shares_of_its_kinetic_energy": {"C#1": 0.43, "O#2": 0.35}, "moves_for_a_longest_of_1": {"C#1": "0.02 -0.46 0.89", "O#2": "0.14 0.33 -0.70", "O#3": "-0.14 0.12 0.02", "Si#4": "-0.03 0.10 -0.04", "O#5": "-0.11 -0.02 0.09"}, "changes_of_bonds_with_those_moves": {"C#1–O#2": 1.72, "C#1–O#3": 0.11, "C#1–Si#4": -0.9}, "direction_of_C#1's_move": "27° from the c axis", "isotopes_in_r²SCAN": [{"change": "¹³C in place of ¹²C at C#1", "wavenumber_cm⁻¹": 1249, "shift_cm⁻¹": -19.6}, {"change": "¹⁸O in place of ¹⁶O at O#2", "wavenumber_cm⁻¹": 1245, "shift_cm⁻¹": -23.4}], "by_method_with_72_sites_and_one_k_point_cm⁻¹": {"r²SCAN": 1288, "HSE06": 1329, "PBEsol": 1283, "RPBE": 1240}, "methods'_range_as_%_of_their_mean": 7.0}], "light_atoms_in_r²SCAN": [{"atom": "C#1", "neighbours_Å": {"O#2": 1.351, "O#3": 1.464, "Si#4": 1.991}, "principal_axes": [{"axis": "0.07 -0.51 0.86", "force_constant_eV/Å²": 44.7, "own_wavenumber_cm⁻¹": 1007, "quartiles_cm⁻¹": [700, 1120, 1270]}, {"axis": "0.79 -0.49 -0.36", "force_constant_eV/Å²": 24.3, "own_wavenumber_cm⁻¹": 742, "quartiles_cm⁻¹": [480, 810, 870]}, {"axis": "0.60 0.71 0.37", "force_constant_eV/Å²": 7.1, "own_wavenumber_cm⁻¹": 401, "quartiles_cm⁻¹": [340, 410, 430]}]}], "bonds_by_method_with_72_sites_and_one_k_point_Å": {"C#1–O#2": {"r²SCAN": 1.351, "HSE06": 1.343, "PBEsol": 1.348, "RPBE": 1.36}}, "host_crystal": {"primitive_cell_Å": ["4.9192 0.0000 0.0000", "-2.4596 4.2602 0.0000", "0.0000 0.0000 5.4160"], "supercell_matrices": {"144 sites": [[-2, 1, 0], [-2, -3, 0], [2, 1, 2]], "72 sites": [[-1, -2, -1], [1, 2, -1], [2, 0, -1]]}}, "run_times": ["r²SCAN relaxation, force constants and local modes, in VASP, in the small cell (72 atoms): 9,848 s on 16 vCPUs (AMD EPYC).", "r²SCAN relaxation, force constants and local modes, in VASP, in the main cell (144 atoms): 10,268 s on 32 vCPUs (AMD EPYC).", "r²SCAN relaxation and displacements, in VASP, in the small cell (72 atoms): 2,921 s on 16 vCPUs (AMD EPYC).", "HSE06 relaxation and displacements, in VASP, in the small cell (72 atoms): 4,824 s on 32 vCPUs (AMD EPYC).", "PBEsol relaxation and displacements, in VASP, in the small cell (72 atoms): 1,255 s on 16 vCPUs (Intel Xeon).", "RPBE relaxation and displacements, in VASP, in the small cell (72 atoms): 1,406 s on 16 vCPUs (AMD EPYC).", "r²SCAN single point at another spin, in VASP, in the small cell (72 atoms): 269 s on 16 vCPUs (AMD EPYC)."]}